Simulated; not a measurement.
{"formula": "KGa(CO3)2", "space_group": "R-3", "property": "band gap", "method": {"name": "HSE06, without phonons or spin–orbit coupling, but for the values that name the coupling", "program": "dft", "known_error": "In our tests on crystals other than halides to which it gave 4 to 6 eV, HSE06 missed 14 measured band gaps by 0.4 eV on average, nearly always too narrow, and 28 edges of absorption by as much, either way."}, "notes": ["HSE06's band edges were sought on its k-mesh, at points where the ground state's bands lie at or near their edges, and where its own levels pointed to a narrower gap. So a place that symmetry doesn't fix is usually taken from those bands, and is only rough.", "Coordinates of k are in the reciprocal axes of the conventional cell."], "structure": {"cell": {"a": 4.748, "c": 18.24}, "sites": [["K", "3a", 0, 0, 0], ["Ga", "3b", 0, 0, 0.5], ["C", "6c", 0, 0, 0.2268], ["O", "18f", 0.0419, 0.4238, 0.8958]], "relaxed_in": "r²SCAN", "starting_structure": "a guess, made by putting other elements into another crystal's structure, and relaxing or resizing it with learned potentials"}, "values": {"band_gap_eV": 5.91, "gap_type": "indirect", "valence_top_at": "zone-boundary point k = (0.5, 0, 0.5)", "conduction_bottom_at": "zone-boundary point k = (0, 0, 1.5)", "least_direct_gap_eV": 6.66, "least_direct_gap_at": "near k = (0, 0.07, 1.33)", "band_gap_with_spin_orbit_eV": 5.91}, "ground_state": {"method": "r²SCAN", "program": "dft", "energy_above_hull_meV_per_atom": 0, "band_gap_eV": 4.62, "magnetic_order": "none"}, "notes_on_the_results": {"notes": ["Spin–orbit coupling doesn't change the gap in r²SCAN on this structure, and so is taken not to change HSE06's."]}, "run_times": {"this_property": ["HSE06 single point with band energies (10 atoms, 49 k-points, bands at 4 k-points): 9 s on 16 vCPUs (AMD EPYC).", "r²SCAN+SOC single point with band energies (10 atoms, 81 k-points, with a search for the band edges over many further k-points): 7 s on 16 vCPUs (AMD EPYC).", "Together these used 4.3 vCPU-minutes.", "Of these, the runs added for a study of the band edges with spin–orbit coupling (methods run: r²SCAN+SOC) used 1.9 vCPU-minutes.", "A calculation may also rest on runs that weren't added for it."]}}